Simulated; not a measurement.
{"formula": "Y6Mg23Sn", "space_group": "Fm-3m", "property": "orbital make-up of the electronic states", "method": {"name": "r²SCAN, with Löwdin's projections of the states", "program": "our DFT code", "known_error": "In our tests on 61 crystals, our DFT code and VASP agreed within 0.05 eV on a centre and 1 point on a share nine times in ten, but another choice of orbitals often changes a share by 10 to 60% of itself, and typically moves a centre by 0.1 eV, or by 0.3 for an early metal's d and 0.7 for a metal's p."}, "notes": ["Our DFT code projects the states on free atoms' orbitals, made orthogonal by Löwdin's method, and our own script averages over energy, so counts and shares are approximate.", "A shell's centre is the mean energy of the middle 80% of its filled states, over all its element's atoms, and its marks are the means around their 10% and 90% points. Its count includes its share of the bonds, so a formally empty shell has one too.", "Energies are from the Fermi level, and states are counted down to −17 eV. A shell may have gaps between its marks, so its centre is a mean and needn't be a level. Weight in a distant band can pull a mark far out, and the centre too.", "Densities of states are of both spins, and are converged to about 5%, except beside narrow peaks and in dips. Those at the Fermi level are averaged over about 0.1 eV, so beside a steep edge they take in its tail.", "The d shell of Y is wide enough to take in part of the neighbours' states, so its weight in the filled states and at the Fermi level can be too high.", "These states are calculated without spin–orbit coupling, which would split Sn 5p."], "caution": "Some of these results are doubtful; see the notes after them.", "structure": {"cell": {"a": 14.36}, "sites": [["Y", "24e", 0.2887, 0, 0], ["Mg", "4a", 0, 0, 0], ["Mg", "24d", 0, 0.25, 0.25], ["Mg", "32f", 0.1221, 0.1221, 0.1221], ["Mg", "32f", 0.3327, 0.3327, 0.3327], ["Sn", "4b", 0.5, 0.5, 0.5]], "relaxed_in": "r²SCAN", "starting_structure": "a guess, made by putting other elements into another crystal's structure, and relaxing or resizing it with learned potentials"}, "values": {"filled_shells": {"Y 4d": {"electrons_per_atom": 2.6, "centre_eV": -1.25, "lower_mark_eV": -3.4, "upper_mark_eV": -0.2}, "Sn 5s": {"electrons_per_atom": 1.4, "centre_eV": -7.31, "lower_mark_eV": -7.5, "upper_mark_eV": -4.6}, "Sn 5p": {"electrons_per_atom": 3.4, "centre_eV": -1.9, "lower_mark_eV": -3.2, "upper_mark_eV": -0.8}}, "states_at_the_fermi_level_per_eV_per_atom": 0.55, "mean_states_per_eV_per_atom_in_ranges_from_the_fermi_level": {"−1.5 to 0 eV": 0.57, "−0.3 to 0 eV": 0.49, "0 to 0.3 eV": 0.55, "0 to 1.5 eV": 0.53}, "shares_at_the_fermi_level_percent": {"Y 4d": 45, "Sn 5p": 1, "the rest": 54}, "states_at_the_fermi_level_per_eV_per_atom_of_its_element": {"Y 4d": 1.26, "Sn 5s": 0.015, "Sn 5p": 0.14}}, "ground_state": {"method": "r²SCAN", "program": "our DFT code", "energy_above_hull_meV_per_atom": 0, "magnetic_order": "none"}, "notes_on_the_results": {"notes": ["Within 1.5 eV of the Fermi level the density of states, per eV and atom and averaged over about 0.1 eV, is highest (0.70) at −0.40 eV. Within 1.5 eV of the Fermi level it is lowest (0.42) at +0.90 eV.", "The rest of the states lies in shells that aren't named, such as most elements' outer s, or in no orbital, as between the atoms. At the Fermi level it is so large that the named shells are a poor description. Most metals' empty p shells aren't projected on, so their neighbours' counts and shares take in part of that weight."]}, "run_times": {"this_property": ["Our DFT code, r²SCAN single point with density of states (30 atoms, 5×5×5 k-mesh, 8×8×8 k-mesh for the density of states): 35 s on 16 vCPUs (AMD EPYC)."]}}